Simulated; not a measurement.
{"formula": "BaTi4N6", "space_group": "Cmcm", "property": "elastic stiffness", "method": {"name": "r²SCAN, from the stresses under strains of about 1% with the atoms relaxed, at 0 K", "program": "dft", "known_error": "In our tests of r²SCAN on semiconductors and insulators without moments, the bulk modulus was typically 6% from the measured one (167 crystals), and the shear modulus 4%, mostly too high (57)."}, "notes": ["The constants are the independent ones, in Voigt's notation, with x along a and y in the plane of a and b.", "The first three moduli are a polycrystal's, as Hill's means of Reuss's and Voigt's bounds, and they give the sound speeds and the Debye temperature. The hydrostatic bulk modulus is a single crystal's, in the limit of zero pressure. The minimum conductivity is Cahill's estimate of what vibrations alone would carry in the same solid fully disordered, at high temperature, and isn't the crystal's.", "An elastically stable crystal can still have unstable vibrations."], "structure": {"cell": {"a": 3.055, "b": 10.178, "c": 16.237}, "sites": [["Ba", "4c", 0, 0.1519, 0.25], ["Ti", "8f", 0, 0.1022, 0.6331], ["Ti", "8f", 0, 0.3701, 0.5458], ["N", "4a", 0, 0, 0], ["N", "4c", 0, 0.8631, 0.25], ["N", "8f", 0, 0.2618, 0.0804], ["N", "8f", 0, 0.4768, 0.64]], "relaxed_in": "r²SCAN", "starting_structure": "a guess, made by putting other elements into a known structure and scaling its cell"}, "values": {"bulk_modulus_GPa": 202, "shear_modulus_GPa": 114, "young_modulus_GPa": 289, "poisson_ratio": 0.26, "elastically_stable": true, "elastic_constants_GPa": {"C11": 435, "C12": 86.5, "C13": 133, "C22": 408, "C23": 115, "C33": 318, "C44": 116, "C55": 103, "C66": 90.1}, "density_g_per_cm3": 5.43, "hydrostatic_bulk_modulus_GPa": 202, "bulk_modulus_bounds_GPa": [202, 203], "shear_modulus_bounds_GPa": [112, 117], "universal_anisotropy_index": 0.24, "bulk_over_shear_modulus": 1.77, "young_moduli_along_x_y_z_GPa": [375, 362, 258], "linear_compressibilities_along_x_y_z_per_TPa": [1.37, 1.6, 1.99], "longitudinal_sound_speed_km_per_s": 8.08, "transverse_sound_speed_km_per_s": 4.59, "mean_sound_speed_km_per_s": 5.1, "debye_temperature_K": 673, "minimum_lattice_thermal_conductivity_W_per_m_K": 1.9}, "ground_state": {"method": "r²SCAN", "program": "dft", "energy_above_hull_meV_per_atom": 137, "magnetic_order": "none"}, "notes_on_the_results": {"notes": ["The remaining notes are on the crystal's structure and ground state.", "At its size, the gap in r²SCAN is typically 20 to 40% too narrow, by our tests, and can be under half the real one."]}, "run_times": {"this_property": ["r²SCAN relaxation in a fixed cell for the elastic constants, 7 runs (22 atoms, 216 k-points): from 14 s (1 step) to 59 s (8 steps) on 16 vCPUs, summing to 4.2 min.", "r²SCAN single point for the elastic constants (22 atoms, 216 k-points): 13 s on 16 vCPUs (AMD EPYC).", "Together these used 71 vCPU-minutes."]}}